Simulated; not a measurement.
{"series": "Diffusion of Li along the Σ11 (113)[1-10] symmetric tilt boundary of metals", "what_changes": "the host", "about": "These values are gathered from the members' own records, and the series may have further members that aren't given here. A pair of members is compared in the methods that have both. The methods disagree on it if two put it in opposite orders, each by more than any stated margin, and it's otherwise too close to tell if one is within that margin. Signs are counted likewise. A percentage is null where the mean size is within the margin. Agreement between methods doesn't show that they're right.", "quantities": [{"quantity": "activation energy in the easiest direction, in eV", "methods_and_checks": ["r²SCAN forms and saddles in the DFT code, from a learned potential's search, with the other methods as single points on those structures, scaled to their own lattices. They're at 0 K, with one defect in a small periodic cell. Each activation energy counts from the lowest state in its own cell, so a boundary that binds the mover can have a higher one than the crystal and still carry more. H, B, C, N and O were made to travel only as interstitials. This sort missed its lab check, of activation energies in metals. Differences between guests in one metal were off by 0.41 eV, or 148% of their measured size. Differences between metals' self-diffusion were off by 0.50 eV, or 54% of their measured size. Most guests' measurements are of the triple product, which includes segregation, and were compared with the route's top over the guest in the perfect crystal. The median of three of our higher-energy boundaries stood for a polycrystal. Each was taken in its easiest direction, though a real polycrystal needs the harder ones too."], "members": [{"member": "Cu (fcc)", "r²SCAN": 1.3, "PBEsol": 1.37, "RPBE": 1.09}, {"member": "Rh (fcc)", "r²SCAN": 2.36, "PBEsol": 2.64, "RPBE": 2.19}, {"member": "Ir (fcc)", "r²SCAN": 2.75, "PBEsol": 2.99, "RPBE": 2.56}], "agreement": {"margin": 0.05, "all methods": {"on_each_member's_sign": {"agree": 3, "disagree": 0}, "on_each_pair's_order": {"agree": 3, "disagree": 0}}, "PBEsol against r²SCAN": {"on_each_member's_sign": {"agree": 3, "disagree": 0}, "on_each_pair's_order": {"agree": 3, "disagree": 0}, "mean_difference": 0.197, "mean_absolute_difference_as_percent_of_the_mean_size": 9.2, "mean_absolute_difference_in_changes_between_members_as_percent_of_their_mean_size": 14.5}, "RPBE against r²SCAN": {"on_each_member's_sign": {"agree": 3, "disagree": 0}, "on_each_pair's_order": {"agree": 3, "disagree": 0}, "mean_difference": -0.19, "mean_absolute_difference_as_percent_of_the_mean_size": 8.9, "mean_absolute_difference_in_changes_between_members_as_percent_of_their_mean_size": 2.8}}}, {"quantity": "segregation energy of the lowest state, in eV (negative where it's bound)", "methods_and_checks": ["r²SCAN forms and saddles in the DFT code, from a learned potential's search, with the other methods as single points on those structures, scaled to their own lattices. They're at 0 K, with one defect in a small periodic cell. Each activation energy counts from the lowest state in its own cell, so a boundary that binds the mover can have a higher one than the crystal and still carry more. H, B, C, N and O were made to travel only as interstitials. This sort missed its lab check, of activation energies in metals. Differences between guests in one metal were off by 0.41 eV, or 148% of their measured size. Differences between metals' self-diffusion were off by 0.50 eV, or 54% of their measured size. Most guests' measurements are of the triple product, which includes segregation, and were compared with the route's top over the guest in the perfect crystal. The median of three of our higher-energy boundaries stood for a polycrystal. Each was taken in its easiest direction, though a real polycrystal needs the harder ones too."], "members": [{"member": "Cu (fcc)", "r²SCAN": -0.07, "PBEsol": -0.07, "RPBE": -0.06}, {"member": "Rh (fcc)", "r²SCAN": -0.13, "PBEsol": -0.16, "RPBE": -0.13}, {"member": "Ir (fcc)", "r²SCAN": -0.14, "PBEsol": -0.15, "RPBE": -0.13}], "agreement": {"margin": 0.05, "all methods": {"on_each_member's_sign": {"agree": 3, "disagree": 0}, "on_each_pair's_order": {"agree": 2, "disagree": 0, "too_close_to_tell": 1}}, "PBEsol against r²SCAN": {"on_each_member's_sign": {"agree": 3, "disagree": 0}, "on_each_pair's_order": {"agree": 2, "disagree": 0, "too_close_to_tell": 1}, "mean_difference": -0.0133, "mean_absolute_difference_as_percent_of_the_mean_size": 11.8, "mean_absolute_difference_in_changes_between_members_as_percent_of_their_mean_size": null}, "RPBE against r²SCAN": {"on_each_member's_sign": {"agree": 3, "disagree": 0}, "on_each_pair's_order": {"agree": 2, "disagree": 0, "too_close_to_tell": 1}, "mean_difference": 0.00667, "mean_absolute_difference_as_percent_of_the_mean_size": 5.9, "mean_absolute_difference_in_changes_between_members_as_percent_of_their_mean_size": null}}}, {"quantity": "activation energy in the easiest direction less the perfect crystal's, in eV", "methods_and_checks": ["r²SCAN forms and saddles in the DFT code, from a learned potential's search, with the other methods as single points on those structures, scaled to their own lattices. They're at 0 K, with one defect in a small periodic cell. Each activation energy counts from the lowest state in its own cell, so a boundary that binds the mover can have a higher one than the crystal and still carry more. H, B, C, N and O were made to travel only as interstitials. This sort missed its lab check, of activation energies in metals. Differences between guests in one metal were off by 0.41 eV, or 148% of their measured size. Differences between metals' self-diffusion were off by 0.50 eV, or 54% of their measured size. Most guests' measurements are of the triple product, which includes segregation, and were compared with the route's top over the guest in the perfect crystal. The median of three of our higher-energy boundaries stood for a polycrystal. Each was taken in its easiest direction, though a real polycrystal needs the harder ones too."], "members": [{"member": "Cu (fcc)", "r²SCAN": -0.59, "PBEsol": -0.63, "RPBE": -0.53}, {"member": "Rh (fcc)", "r²SCAN": -1.1, "PBEsol": -1.14, "RPBE": -1.04}, {"member": "Ir (fcc)", "r²SCAN": -1.38, "PBEsol": -1.45, "RPBE": -1.33}], "agreement": {"margin": 0.05, "all methods": {"on_each_member's_sign": {"agree": 3, "disagree": 0}, "on_each_pair's_order": {"agree": 3, "disagree": 0}}, "PBEsol against r²SCAN": {"on_each_member's_sign": {"agree": 3, "disagree": 0}, "on_each_pair's_order": {"agree": 3, "disagree": 0}, "mean_difference": -0.05, "mean_absolute_difference_as_percent_of_the_mean_size": 4.9, "mean_absolute_difference_in_changes_between_members_as_percent_of_their_mean_size": 3.8}, "RPBE against r²SCAN": {"on_each_member's_sign": {"agree": 3, "disagree": 0}, "on_each_pair's_order": {"agree": 3, "disagree": 0}, "mean_difference": 0.0567, "mean_absolute_difference_as_percent_of_the_mean_size": 5.5, "mean_absolute_difference_in_changes_between_members_as_percent_of_their_mean_size": 1.3}}}, {"quantity": "activation energy of that mover's dilute flux in the easiest direction less the perfect crystal's, in eV (with the segregation energy counted)", "methods_and_checks": ["r²SCAN forms and saddles in the DFT code, from a learned potential's search, with the other methods as single points on those structures, scaled to their own lattices. They're at 0 K, with one defect in a small periodic cell. Each activation energy counts from the lowest state in its own cell, so a boundary that binds the mover can have a higher one than the crystal and still carry more. H, B, C, N and O were made to travel only as interstitials. This sort missed its lab check, of activation energies in metals. Differences between guests in one metal were off by 0.41 eV, or 148% of their measured size. Differences between metals' self-diffusion were off by 0.50 eV, or 54% of their measured size. Most guests' measurements are of the triple product, which includes segregation, and were compared with the route's top over the guest in the perfect crystal. The median of three of our higher-energy boundaries stood for a polycrystal. Each was taken in its easiest direction, though a real polycrystal needs the harder ones too."], "members": [{"member": "Cu (fcc)", "r²SCAN": -0.66, "PBEsol": -0.7, "RPBE": -0.59}, {"member": "Rh (fcc)", "r²SCAN": -1.24, "PBEsol": -1.3, "RPBE": -1.17}, {"member": "Ir (fcc)", "r²SCAN": -1.52, "PBEsol": -1.6, "RPBE": -1.46}], "agreement": {"margin": 0.05, "all methods": {"on_each_member's_sign": {"agree": 3, "disagree": 0}, "on_each_pair's_order": {"agree": 3, "disagree": 0}}, "PBEsol against r²SCAN": {"on_each_member's_sign": {"agree": 3, "disagree": 0}, "on_each_pair's_order": {"agree": 3, "disagree": 0}, "mean_difference": -0.06, "mean_absolute_difference_as_percent_of_the_mean_size": 5.3, "mean_absolute_difference_in_changes_between_members_as_percent_of_their_mean_size": 4.7}, "RPBE against r²SCAN": {"on_each_member's_sign": {"agree": 3, "disagree": 0}, "on_each_pair's_order": {"agree": 3, "disagree": 0}, "mean_difference": 0.0667, "mean_absolute_difference_as_percent_of_the_mean_size": 5.8, "mean_absolute_difference_in_changes_between_members_as_percent_of_their_mean_size": 1.2}}}]}